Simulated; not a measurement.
{"series": "Ordered monolayers: R = octadecyl; bare Cu₂O(111); 3.23 molecules per nm²", "what_changes": "the head", "about": "These values are gathered from the members' own records, and the series may have further members that aren't given here. A pair of members is compared in the methods that have both. The methods disagree on it if two put it in opposite orders, each by more than any stated margin, and it's otherwise too close to tell if one is within that margin. Signs are counted likewise. A percentage is null where the mean size is within the margin. Agreement between methods doesn't show that they're right.", "quantities": [{"quantity": "the energy of the equation, per molecule, in eV", "methods_and_checks": ["Plane-wave PAW DFT in VASP 6.6.1, at 0 K with no vibrations. rev-vdW-DF2 relaxed the structures, and r²SCAN+rVV10, optB88-vdW and BEEF-vdW are single points on those. These calculations missed our marks against measured monolayers, as their changes of work function are off by 69 to 87%, mostly too negative, and their energies are unchecked. A second, harder search of 55 random layers found a packing over 0.1 eV lower for 3 of them, by up to 0.3 eV (16%). It moved their changes of work function, which depend strongly on the packing, by about 0.14 eV (12%) on average, and by up to 1.6 eV."], "members": [{"member": "R–COOH → RCOO* + H*", "note": "Protons moved as it relaxed. In each cell the molecules have given none to the face, where by the equation they give 1. The values are of the relaxed structure. One of the face's Cu has moved by 1.4 Å under the layer, and the values include that change of the face.", "rev-vdW-DF2": -2.84, "r²SCAN+rVV10": -2.89, "optB88-vdW": -3.47, "BEEF-vdW": -2.54}, {"member": "R–NH₂ → RNH₂*", "note": "One of the face's Cu has moved by 1.5 Å under the layer, and the values include that change of the face.", "rev-vdW-DF2": -2.97, "r²SCAN+rVV10": -3.04, "optB88-vdW": -3.59, "BEEF-vdW": -2.56}, {"member": "R–OH → RO* + H*", "note": "Protons moved as it relaxed. In each cell the molecules have given none to the face, where by the equation they give 1. The values are of the relaxed structure. One of the face's Cu has moved by 1.4 Å under the layer, and the values include that change of the face.", "rev-vdW-DF2": -2.51, "r²SCAN+rVV10": -2.58, "optB88-vdW": -3.13, "BEEF-vdW": -2.15}, {"member": "R–PO(OH)₂ → RPO₃H* + H*", "note": "One of the face's Cu has moved by 1.3 Å under the layer, and the values include that change of the face.", "rev-vdW-DF2": -3.5, "r²SCAN+rVV10": -3.64, "optB88-vdW": -4.2, "BEEF-vdW": -3.13}, {"member": "R–SO₃H → RSO₃* + H*", "note": "One of the face's Cu has moved by 1.6 Å under the layer, and the values include that change of the face.", "rev-vdW-DF2": -3.4, "r²SCAN+rVV10": -3.58, "optB88-vdW": -4.13, "BEEF-vdW": -3.05}], "agreement": {"margin": 0.1, "all methods": {"on_each_member's_sign": {"agree": 5, "disagree": 0}, "on_each_pair's_order": {"agree": 8, "disagree": 0, "too_close_to_tell": 2}}, "r²SCAN+rVV10 against rev-vdW-DF2": {"on_each_member's_sign": {"agree": 5, "disagree": 0}, "on_each_pair's_order": {"agree": 9, "disagree": 0, "too_close_to_tell": 1}, "mean_difference": -0.102, "mean_absolute_difference_as_percent_of_the_mean_size": 3.4, "mean_absolute_difference_in_changes_between_members_as_percent_of_their_mean_size": 13.0}, "optB88-vdW against rev-vdW-DF2": {"on_each_member's_sign": {"agree": 5, "disagree": 0}, "on_each_pair's_order": {"agree": 9, "disagree": 0, "too_close_to_tell": 1}, "mean_difference": -0.66, "mean_absolute_difference_as_percent_of_the_mean_size": 21.7, "mean_absolute_difference_in_changes_between_members_as_percent_of_their_mean_size": 11.8}, "BEEF-vdW against rev-vdW-DF2": {"on_each_member's_sign": {"agree": 5, "disagree": 0}, "on_each_pair's_order": {"agree": 8, "disagree": 0, "too_close_to_tell": 2}, "mean_difference": 0.358, "mean_absolute_difference_as_percent_of_the_mean_size": 11.8, "mean_absolute_difference_in_changes_between_members_as_percent_of_their_mean_size": 9.4}}}, {"quantity": "the change of work function, in eV", "methods_and_checks": ["Plane-wave PAW DFT in VASP 6.6.1, at 0 K with no vibrations. rev-vdW-DF2 relaxed the structures, and r²SCAN+rVV10, optB88-vdW and BEEF-vdW are single points on those. These calculations missed our marks against measured monolayers, as their changes of work function are off by 69 to 87%, mostly too negative, and their energies are unchecked. A second, harder search of 55 random layers found a packing over 0.1 eV lower for 3 of them, by up to 0.3 eV (16%). It moved their changes of work function, which depend strongly on the packing, by about 0.14 eV (12%) on average, and by up to 1.6 eV."], "members": [{"member": "R–COOH → RCOO* + H*", "note": "Protons moved as it relaxed. In each cell the molecules have given none to the face, where by the equation they give 1. The values are of the relaxed structure. One of the face's Cu has moved by 1.4 Å under the layer, and the values include that change of the face.", "rev-vdW-DF2": -1.27, "r²SCAN+rVV10": -1.31, "optB88-vdW": -1.27, "BEEF-vdW": -1.17}, {"member": "R–NH₂ → RNH₂*", "note": "One of the face's Cu has moved by 1.5 Å under the layer, and the values include that change of the face.", "rev-vdW-DF2": -2.33, "r²SCAN+rVV10": -2.37, "optB88-vdW": -2.35, "BEEF-vdW": -2.29}, {"member": "R–OH → RO* + H*", "note": "Protons moved as it relaxed. In each cell the molecules have given none to the face, where by the equation they give 1. The values are of the relaxed structure. One of the face's Cu has moved by 1.4 Å under the layer, and the values include that change of the face.", "rev-vdW-DF2": -1.79, "r²SCAN+rVV10": -1.84, "optB88-vdW": -1.81, "BEEF-vdW": -1.75}, {"member": "R–PO(OH)₂ → RPO₃H* + H*", "note": "One of the face's Cu has moved by 1.3 Å under the layer, and the values include that change of the face.", "rev-vdW-DF2": -0.77, "r²SCAN+rVV10": -0.76, "optB88-vdW": -0.77, "BEEF-vdW": -0.64}, {"member": "R–SO₃H → RSO₃* + H*", "note": "One of the face's Cu has moved by 1.6 Å under the layer, and the values include that change of the face.", "rev-vdW-DF2": -0.77, "r²SCAN+rVV10": -0.76, "optB88-vdW": -0.76, "BEEF-vdW": -0.62}], "agreement": {"margin": 0.3, "all methods": {"on_each_member's_sign": {"agree": 5, "disagree": 0}, "on_each_pair's_order": {"agree": 9, "disagree": 0, "too_close_to_tell": 1}}, "r²SCAN+rVV10 against rev-vdW-DF2": {"on_each_member's_sign": {"agree": 5, "disagree": 0}, "on_each_pair's_order": {"agree": 9, "disagree": 0, "too_close_to_tell": 1}, "mean_difference": -0.022, "mean_absolute_difference_as_percent_of_the_mean_size": 2.2, "mean_absolute_difference_in_changes_between_members_as_percent_of_their_mean_size": 4.1}, "optB88-vdW against rev-vdW-DF2": {"on_each_member's_sign": {"agree": 5, "disagree": 0}, "on_each_pair's_order": {"agree": 9, "disagree": 0, "too_close_to_tell": 1}, "mean_difference": -0.006, "mean_absolute_difference_as_percent_of_the_mean_size": 0.7, "mean_absolute_difference_in_changes_between_members_as_percent_of_their_mean_size": 1.9}, "BEEF-vdW against rev-vdW-DF2": {"on_each_member's_sign": {"agree": 5, "disagree": 0}, "on_each_pair's_order": {"agree": 9, "disagree": 0, "too_close_to_tell": 1}, "mean_difference": 0.092, "mean_absolute_difference_as_percent_of_the_mean_size": 6.6, "mean_absolute_difference_in_changes_between_members_as_percent_of_their_mean_size": 7.5}}}]}